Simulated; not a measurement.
{"series": "Competing phases: a (110) superlattice of rock-salt SrO and BaO, stress-free", "what_changes": "the number of planes of each", "about": "These values are gathered from the members' own records, and the series may have further members that aren't given here. A pair of members is compared in the methods that have both. The methods disagree on it if two put it in opposite orders, each by more than any stated margin, and it's otherwise too close to tell if one is within that margin. Signs are counted likewise. A percentage is null where the mean size is within the margin. Agreement between methods doesn't show that they're right.", "quantities": [{"quantity": "its energy over the compounds into which it could split, in meV per formula unit", "methods_and_checks": ["DFT in VASP at 0 K, in small ordered cells, from structures that the learned potential PET-MAD proposed. Each functional has its own relaxations, but for HSE06, which is on the r²SCAN+rVV10 structures. For such cells it has no check against measurements."], "members": [{"member": "3 and 1", "r²SCAN+rVV10": 52.6, "PBEsol": 45.8, "LDA": 50.5, "HSE06": 49.6}, {"member": "2 and 1", "r²SCAN+rVV10": 49.2, "PBEsol": 42.8, "LDA": 46.6, "HSE06": 47.6}, {"member": "1 and 1", "r²SCAN+rVV10": 106.6, "PBEsol": 90.6, "LDA": 99.7, "HSE06": 96.7}, {"member": "2 and 2", "r²SCAN+rVV10": 44.4, "PBEsol": 39.0, "LDA": 41.6, "HSE06": 44.4}], "agreement": {"margin": 1.5, "all methods": {"on_each_member's_sign": {"agree": 4, "disagree": 0}, "on_each_pair's_order": {"agree": 6, "disagree": 0}}, "PBEsol against r²SCAN+rVV10": {"on_each_member's_sign": {"agree": 4, "disagree": 0}, "on_each_pair's_order": {"agree": 6, "disagree": 0}, "mean_difference": -8.65, "mean_absolute_difference_as_percent_of_the_mean_size": 13.7, "mean_absolute_difference_in_changes_between_members_as_percent_of_their_mean_size": 16.9}, "LDA against r²SCAN+rVV10": {"on_each_member's_sign": {"agree": 4, "disagree": 0}, "on_each_pair's_order": {"agree": 6, "disagree": 0}, "mean_difference": -3.6, "mean_absolute_difference_as_percent_of_the_mean_size": 5.7, "mean_absolute_difference_in_changes_between_members_as_percent_of_their_mean_size": 7.7}, "HSE06 against r²SCAN+rVV10": {"on_each_member's_sign": {"agree": 4, "disagree": 0}, "on_each_pair's_order": {"agree": 6, "disagree": 0}, "mean_difference": -3.62, "mean_absolute_difference_as_percent_of_the_mean_size": 5.7, "mean_absolute_difference_in_changes_between_members_as_percent_of_their_mean_size": 16.4}}}]}